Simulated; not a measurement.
{"material": "P-31m Ta₂N(10-10) on C2/c LuNbO₄(010)", "family": "metals on semiconductors and insulators", "design": {"substrate": "LuNbO4", "film": "Ta2N", "fit": 1}, "method": "One abrupt interface between two stoichiometric slabs in vacuum, at 0 K, with the film strained to the substrate. Indices are on the axes of each space group's standard setting. Each crystal was relaxed beforehand in r²SCAN+rVV10 in VASP. The learned potential PET-MAD ranked its faces and endings, and with D3 chose the arrangement, and but for magnetic metals and some other magnets set the film's thinning and inner displacements and each slab's far face, which DFT holds as they are. r²SCAN+rVV10 in our DFT code (PAW, 480 eV, dipole correction) relaxed up to 6 Å on each side of the interface, and the same atoms of each slab alone, for up to three pairs of endings. The values are those of the pair with the highest work of separation less the cost of its two cuts, which is the potential's less what the bare slabs gain in DFT. Band edges are those of the unstrained bulk crystals in HSE06, plus any spin–orbit shift from r²SCAN in VASP, lined up by the atoms' potentials in each slab's middle, and followed to the interface along any field there.", "check_against_measurements": {"summary": "The barriers were compared with published measurements on 249 pairs, whatever face was measured and with a pair's two barriers related by its measured gap, and were 0.45 eV off for electrons and 0.53 for holes (root mean square), with the largest misses on wide gaps. Their differences between two substrates under one metal beat predicting none, though for electrons only narrowly without the gaps of over 5 eV, but those between two metals on one substrate didn't: they were 0.44 eV off against 0.38, though 70% of those measured at 0.2 eV or more had the right sign. The works were compared with those of 62 pairs, mostly from liquid drops on ceramics or glass and then raised by 28% (the median by which the solid metals' calculated surface energies exceed their liquids' measured surface tensions), and were 0.76 J/m² too high on average, most of all on nitrides, SiC and diamond, and their differences were worse than predicting none (1.04 against 0.54 J/m²). The dipole is unchecked. Where two metals' barriers were calculated to differ by 0.65 eV or more, the measured difference was typically a third of that, so a ranking of metals is the calculation's, and may not hold in real contacts. The 25 electron barriers that were calculated at 0.6 eV or less, with 1.5 eV or more for holes, were 0.5 eV too low on average. About a fifth of the library was added after this comparison: most of its magnets, ordered alloys and semimetals, every crystal of over 24 atoms, and those with Pr, Nd or a noble gas. Eleven electron barriers with those metals, seven of them Cr's, were then 0.77 eV off, or 0.43 without Cr on BN, which was 2.2 eV too low. Three more were stopped unfinished.", "properties": {"electron barrier": {"bar": "missed, with an error in a change of substrate of 0.63 eV, against a bar of 0.40 and 1.31 for predicting no change", "least_change_taken_as_resolved": "0.65 eV"}, "hole barrier": {"bar": "missed, with an error in a change of substrate of 0.80 eV, against a bar of 0.40 and 1.71 for predicting no change", "least_change_taken_as_resolved": "0.8 eV"}}, "failed": {"a barrier's change between two metals on one substrate": "an error of 0.44 eV, against a bar of 0.40 and 0.38 for predicting no change", "work of separation": "an error in a change of 1.04 J/m², against a bar of 0.45 and 0.54 for predicting no change"}}, "known_limit": "Against measurements of liquid metals on crystals with a gap, this method's works of separation did worse than predicting no change. They are those of ideal, clean faces, and can be many times the measured ones, above all on diamond, SiC and nitrides. Where our DFT code holds a lanthanide's 4f shell in the core, it uses pslibrary's PAW files with an added f projector. That projector was set by agreement with VASP, so a repeat in VASP isn't wholly independent.", "warnings": ["The 4f electrons of Lu are held in the core, as for a trivalent atom, by pslibrary's PAW files with an added f projector that was set by agreement with VASP.", "Nothing tests how far the two crystals would react in time, or whether this interface could be grown. Other faces, endings or oxygen contents can give very different values."], "caution": "Some of these results are doubtful; see the notes after them.", "substrate": {"formula": "LuNbO4", "space_group": "C2/c", "lattice_lengths_A": [6.954, 10.71, 5.019], "face": "(010)", "cells_in_the_ending": 1, "outer_planes_before_relaxing": "O₂, LuNb at 1.0 Å, O₂ at 1.9 Å, O₂ at 2.6 Å", "on_the_relaxed_bare_face": "each element's outermost atom lies at a depth of 0.0 Å for O, 1.0 Å for Lu and 1.0 Å for Nb", "hse06_gap_eV": 5.2, "r2scan_rvv10_gap_without_spin_orbit_coupling_eV": 4.1, "spin_orbit_coupling_included": true, "bare_ionisation_energy_eV": 8.66, "bare_electron_affinity_eV": 3.46}, "film": {"formula": "Ta2N", "space_group": "P-31m", "lattice_lengths_A": [5.279, 5.279, 4.923], "face": "(10-10)", "cells_in_the_ending": 1, "outer_planes_before_relaxing": "Ta₂N, Ta₂N at 1.5 Å", "on_the_relaxed_bare_face": "each element's outermost atom lies at a depth of 0.0 Å for N and 0.2 Å for Ta", "note": "The lattice lengths are the unstrained crystal's, and the bare levels the strained film's.", "bare_work_function_eV": 4.07}, "fit": "1 cell of Ta₂N(10-10) on 1 of LuNbO₄(010), with [0001] along [001], in 25.9 Å² and 75 atoms; the film is strained by +3.8% and −4.1% in the plane and +0.5% along its normal", "values": {"electron_barrier_eV": 0.47, "hole_barrier_eV": 4.73, "work_of_separation_J_per_m2": 2.61, "shortest_distance_across_A": 1.98, "interface_dipole_eV": 0.14}, "standard_errors": {"electron_barrier_eV": 0.2, "hole_barrier_eV": 0.2, "interface_dipole_eV": 0.2}, "definitions": {"electron_barrier_eV": "The substrate's conduction edge less the Fermi level.", "hole_barrier_eV": "The Fermi level less the substrate's valence edge.", "work_of_separation_J_per_m2": "The energy to part the interface into two relaxed slabs, with the film still strained.", "shortest_distance_across_A": "The shortest distance between an atom of the substrate and one of the film.", "interface_dipole_eV": "How far joining raises the film's levels against the substrate's, from where a common vacuum level puts them.", "standard_errors": "Rough allowances for tied endings, a field in a slab, charge in r²SCAN's bands or a semimetal's gap on the k-mesh. They aren't statistical, and leave out the method's own error."}, "search": ["the learned potential PET-MAD, with D3's dispersion, relaxed 32 placings, and has a work of separation of 2.65 J/m² for this one", "LuNbO₄ ends, before relaxing and in one cell of its face, in O₂, LuNb at 1.0 Å, O₂ at 1.9 Å, O₂ at 2.6 Å", "Ta₂N ends, before relaxing and in one cell of its face, in Ta₂N, Ta₂N at 1.5 Å"], "other_endings": [], "bonding": "shortest distance across 1.98 Å (Ta–O, the film's atom first); contacts within 1.17 times their covalent radii and 0.7 Å of both atoms' shortest: Ta–O 7.7 per nm² at 1.98 Å", "structure": {"cell_A": [[5.019, 0.0, 0.0], [0.346, 5.151, 0.0], [0.0, 0.0, 48.0]], "symbols": "O O Lu Nb O O O O Nb Lu O O O O Lu Nb O O O O Nb Lu O O O O Lu Nb O O O O Nb Lu O O O O Lu Nb O O O O Nb Lu O O Ta Ta N Ta Ta N Ta Ta N Ta Ta N Ta Ta N Ta Ta N Ta Ta N Ta Ta N Ta Ta N", "substrate_atoms": 48, "positions_from_the_learned_potential_A": [[5.15, 4.06, 6.57], [2.73, 1.11, 6.57], [1.42, 2.58, 7.57], [3.76, 0.01, 7.6], [2.89, 3.91, 8.44], [4.99, 1.25, 8.44], [2.43, 1.31, 9.24], [0.43, 3.85, 9.24], [1.26, 0.0, 10.02], [3.94, 2.58, 10.25], [5.07, 0.86, 11.13], [2.81, 4.29, 11.13], [2.64, 1.71, 11.97], [5.24, 3.44, 11.97], [3.76, -0.0, 12.89], [1.43, 2.58, 13.08], [0.28, 1.28, 13.92], [2.57, 3.87, 13.92], [5.08, 3.87, 14.6], [2.79, 1.28, 14.6], [3.94, 2.58, 15.44], [1.25, -0.0, 15.63], [2.73, 3.44, 16.54], [0.13, 1.71, 16.54], [0.3, 4.28, 17.33], [2.55, 0.87, 17.33], [1.43, 2.58, 18.24], [3.76, -0.0, 18.44], [2.96, 3.86, 19.27], [4.91, 1.29, 19.27], [2.4, 1.29, 19.96], [0.45, 3.86, 19.96], [1.25, 0.0, 20.79], [3.94, 2.58, 20.99], [5.06, 0.87, 21.9], [2.81, 4.28, 21.9], [2.65, 1.7, 22.76], [5.23, 3.45, 22.74], [4.11, 5.15, 23.59], [1.43, 2.58, 23.8], [0.29, 1.3, 24.63], [2.61, 3.83, 24.66], [5.07, 3.88, 25.48], [2.85, 1.24, 25.51], [3.94, 2.58, 26.3], [1.26, 0.0, 26.19], [2.52, 3.57, 27.26], [0.36, 1.6, 27.24], [2.98, 3.54, 41.24], [4.95, 1.64, 41.25], [3.79, 0.02, 41.43], [0.31, 4.28, 39.85], [2.6, 0.9, 39.85], [1.45, 2.59, 39.98], [0.18, 1.73, 38.35], [2.72, 3.46, 38.35], [3.79, 0.02, 38.31], [2.56, 0.9, 36.79], [0.35, 4.29, 36.8], [3.97, 2.6, 36.83], [5.13, 1.73, 35.28], [2.79, 3.46, 35.28], [1.28, 0.02, 35.28], [0.35, 4.28, 33.75], [2.56, 0.9, 33.75], [3.97, 2.6, 33.71], [2.71, 3.46, 32.22], [0.19, 1.72, 32.22], [3.79, 0.02, 32.24], [0.34, 4.31, 30.72], [2.56, 0.86, 30.72], [1.45, 2.59, 30.48], [4.94, 1.67, 29.16], [2.99, 3.49, 29.17], [3.79, 0.01, 29.23]], "relaxed_positions_A": [[5.15, 4.06, 6.57], [2.73, 1.11, 6.57], [1.42, 2.58, 7.57], [3.76, 0.01, 7.6], [2.89, 3.91, 8.44], [4.99, 1.25, 8.44], [2.43, 1.31, 9.24], [0.43, 3.85, 9.24], [1.26, 0.0, 10.02], [3.94, 2.58, 10.25], [5.07, 0.86, 11.13], [2.81, 4.29, 11.13], [2.64, 1.71, 11.97], [5.24, 3.44, 11.97], [3.76, 0.0, 12.89], [1.43, 2.58, 13.08], [0.28, 1.28, 13.92], [2.57, 3.87, 13.92], [5.08, 3.87, 14.6], [2.79, 1.28, 14.6], [3.94, 2.58, 15.44], [1.25, 0.0, 15.63], [2.73, 3.44, 16.54], [0.13, 1.71, 16.54], [0.3, 4.28, 17.33], [2.55, 0.87, 17.33], [1.43, 2.58, 18.24], [3.76, 0.0, 18.44], [2.96, 3.86, 19.27], [4.91, 1.29, 19.27], [2.4, 1.29, 19.96], [0.45, 3.86, 19.96], [1.25, 0.0, 20.79], [3.94, 2.58, 20.99], [5.06, 0.87, 21.9], [2.81, 4.28, 21.9], [2.67, 1.69, 22.71], [5.21, 3.47, 22.7], [4.11, 5.15, 23.62], [1.43, 2.58, 23.75], [0.32, 1.28, 24.58], [2.55, 3.86, 24.58], [5.02, 3.91, 25.46], [2.88, 1.23, 25.48], [3.94, 2.58, 26.31], [1.26, 0.0, 26.14], [2.48, 3.59, 27.21], [0.39, 1.57, 27.2], [2.98, 3.53, 41.18], [4.94, 1.63, 41.19], [3.78, 0.01, 41.37], [0.3, 4.27, 39.79], [2.59, 0.89, 39.79], [1.45, 2.58, 39.93], [0.18, 1.72, 38.29], [2.72, 3.45, 38.29], [3.79, 0.01, 38.25], [2.55, 0.89, 36.74], [0.34, 4.28, 36.74], [3.96, 2.59, 36.78], [5.13, 1.72, 35.22], [2.78, 3.45, 35.22], [1.28, 0.01, 35.22], [0.34, 4.26, 33.69], [2.56, 0.91, 33.69], [3.96, 2.59, 33.64], [2.72, 3.49, 32.15], [0.18, 1.69, 32.15], [3.78, 0.01, 32.17], [0.34, 4.32, 30.63], [2.55, 0.85, 30.63], [1.45, 2.59, 30.42], [4.95, 1.68, 29.12], [2.97, 3.5, 29.12], [3.78, 0.01, 29.16]], "largest_force_eV_per_A": 0.044}, "notes_on_the_results": {"warnings": ["The Fermi level has reached r²SCAN's own conduction band, whose carriers hold it back, so the barriers are less sure. The edges are read just behind the relaxed atoms."]}, "run_times": ["structure search with the learned potential PET-MAD and D3 (75 atoms): 138 s on 16 vCPUs (AMD EPYC).", "r²SCAN+rVV10 potentials and edges of a bulk crystal in our DFT code (12 atoms): 8 s on 16 vCPUs (AMD EPYC).", "HSE06 band edges of a bulk crystal in our DFT code (12 atoms): 42 s on 16 vCPUs (AMD EPYC).", "r²SCAN+rVV10 relaxation of a slab in our DFT code, 2 runs (48 to 75 atoms): 118 to 949 s each on 16 vCPUs (AMD EPYC).", "r²SCAN+rVV10 single point of a slab in our DFT code, 2 runs (48 to 75 atoms): 55 to 491 s each on 16 vCPUs (AMD EPYC).", "r²SCAN+rVV10 relaxation of a slab in our DFT code (27 atoms): 51 s on 16 vCPUs (Intel Xeon).", "r²SCAN+rVV10 single point of a slab in our DFT code (27 atoms): 16 s on 16 vCPUs (AMD EPYC)."]}